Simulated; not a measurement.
{"capacitor": "A film of polar (Pca2₁) Hf₀.₅Zr₀.₅O₂ (001), 8 cation planes thick, at the polar bulk's lattice, between RhAl(110) electrodes, polarised upwards, with one O vacancy in the outermost layer at the bottom face", "model": "It's a periodic stack at 0 K, which starts as one domain with abrupt, coherent interfaces, though the search may move their outermost anions. One slab of the electrode joins the film's top to the next image's bottom, which shorts the capacitor. The cell's area is 79.2 Å², each plane has 6 of the film's cations, and the electrodes are strained onto it. The alloy is one ordered arrangement, with the same composition in every layer, so its gap can differ from a random alloy's. Unless a change is named, the film starts stoichiometric, with each face ending in half of a plane of O, one for each outermost cation. Polarisation is counted from the cubic fluorite's, with every O kept between its two planes of cations.", "method": "Plane-wave PAW DFT in VASP 6.6.1 at 520 eV, with 2 irreducible k-points, Gaussian smearing of 0.15 eV and no spin. For each face the learned potential PET-MAD proposed structures, from a basin-hopping search of the registry and the outermost atoms' places, at one orientation of the electrode. Where it found several low ones, they were ranked by three DFT steps each, in a film of 6 cation planes whose middle was held as in the bulk. The whole stack's atoms and its third cell vector were then relaxed in r²SCAN+rVV10, with PET-MAD proposing the steps. Every other method is a single point on that structure. In that relaxed stack PET-MAD tried 18 anions to take. After three DFT steps its best starts had 0.00 eV, 0.43 eV and 0.00 eV (from the unrelaxed site) over the one that was relaxed in r²SCAN+rVV10, as a neutral cell. The defect repeats every 79 Å² (1.3×10¹⁴ cm⁻²), with its nearest image 5.2 Å away. A defect can trade electrons with the electrodes, and a charged one is then a sheet of charge, which can cost more than a dilute one would. The O goes to O₂ at 0 K, with no zero-point energy or correction of the molecule's binding. Where atoms took each other's sites, the defect is given where it ended. The emptied site is carried with the cation planes beside it. The bands' shifts are those of the electrostatic potential at the cations. A barrier is the distance from the Fermi level to the film's band edge, extrapolated to its outermost cations along the straight line of the electrostatic potential at its middle's atoms, whose slope is the field. In a polar (001) fluorite that line is fitted with a tail from each face, which falls to 31% a plane, so its field is the one that the middle would have without the faces' distortions. r²SCAN+rVV10's edges are those of a crystal that repeats the film's middle, on a Γ-centred mesh and without spin–orbit coupling. A layer's offset is null where it lacks a fifth or more of the bulk's anions. The outermost layer has the O on both sides of the outermost cations.", "known_errors": "These energies have no measured values to be checked against. Faces of nearly the same energy can have very different barriers, and the search can miss a lower one. Between HfO₂, Hf₀.₅Zr₀.₅O₂ and ZrO₂ on one electrode, beyond the usual shift between those films, 30% of the barriers differed by over 0.25 eV (14% of their mean), and the worst by 2.5 eV, which can reverse the change on switching. So such a difference may come from the face that was found, and not from the film or electrode.", "numerical_checks": "The relaxation took 4 DFT points, and left a largest force of 0.022 eV/Å. A single point with spin ended with no moment over 0.05 µB.", "the_film's_bulk": {"lattice": "stress-free", "atoms_in_its_cell": 12, "that_cell's_r²SCAN+rVV10_edges_A": [5.245, 5.035, 5.057], "angles_deg": [90.0, 90.0, 90.0], "gaps_eV": {"r²SCAN+rVV10": 4.59, "PBEsol": 4.03, "LDA": 3.97, "RPBE": 4.14, "TASK": 5.33, "HSE06": 5.75}, "the_polar_phase's_r²SCAN+rVV10_polarisation_across_the_film_uC_per_cm2": 54.7, "its_PBEsol_optical_permittivity": 5.22}, "the_electrodes": {"crystal": "CsCl-type RhAl", "face": "RhAl(110)", "r²SCAN+rVV10_bulk_a_b_c_A": [2.975, 2.975, 2.975], "principal_strains_to_fit_the_film_percent": [3.6, 1.8], "atomic_planes": 5, "atoms_in_its_first_plane": {"Al": 6, "Rh": 6}}, "energy_to_make_it_eV": {"r²SCAN+rVV10": 3.6, "PBEsol": 3.19, "LDA": 3.62, "RPBE": 2.85, "the_methods_agree_in_sign": "yes", "PBEsol_on_a_finer_k-mesh": 3.2}, "without_the_defect": {"outcome": "It stays polar, with 111% of the bulk's polarisation across its middle.", "r²SCAN+rVV10_barriers_at_the_bottom_and_top_eV": {"for_electrons": [1.52, 2.22], "for_holes": [3.11, 2.41]}, "r²SCAN+rVV10_upward_field_MV_per_cm": 4.0}, "r²SCAN+rVV10_surroundings": {"the_emptied_site": {"height_above_the_bottom_cation_plane_A": -1.7, "its_nearest_atoms_before_A": "Al 1.76; Zr 2.07; Rh 2.14; Rh 2.39; O 2.54; O 2.64; O 2.73; O 2.76", "and_after_A": "Rh 1.68; Al 1.71; Zr 2.08; Rh 2.28; O 2.44; O 2.60; O 2.62; O 2.76"}, "electrons_that_the_electrode's_own_atoms_gain_at_the_bottom_and_top_by_Bader": [1.11, 0.01], "cation_planes_from_the_bottom": {"height_A": [0.0, 2.49, 5.02, 7.54, 10.06, 12.57, 15.07, 17.51], "cations'_offset_above_their_layer's_anions_A": [null, 0.31, 0.32, 0.33, 0.33, 0.34, 0.35, null], "that_offset_in_the_bulk_A": [0.29, 0.29, 0.29, 0.29, 0.29, 0.29, 0.29, 0.29], "states_at_the_Fermi_level_per_eV_and_cation": [0.046, 0.0019, 0.00018, 1.4e-05, 3.1e-05, 0.00037, 0.0037, 0.081], "cations'_mean_Bader_charge_e": [2.49, 2.67, 2.67, 2.67, 2.67, 2.67, 2.67, 2.41], "that_offset_without_the_defect_A": [null, 0.3, 0.32, 0.32, 0.32, 0.33, 0.34, null], "the_defect's_shift_of_the_bands_against_the_Fermi_level_eV": [-0.1, -0.08, -0.07, -0.04, -0.02, -0.01, -0.01, 0.0]}}, "r²SCAN+rVV10_structure": {"formula": "O95Hf24Zr24Al30Rh30", "cell_A": [[5.245, 0.0, 0.0], [0.005, 15.105, 0.0], [-1.359, -1.048, 31.045]], "only_these_atoms_are_printed": "those within 4.5 Å of the defect", "the_emptied_site_x_y_z_A": [2.42, 1.39, -1.7], "atoms_x_y_z_A": "Al 3.34 0.81 -4.81; Rh 0.70 0.84 -4.79; Rh 2.38 3.41 -4.74; Al 5.00 3.37 -4.69; Rh 2.42 14.61 -2.97; Rh 0.72 4.88 -2.81; Rh 3.61 2.00 -2.73; Al 3.29 4.80 -2.70; Al 5.09 14.42 -2.66; Al 1.09 2.03 -2.57; O 5.13 0.85 -1.66; O 3.71 13.54 -1.49; O 0.95 3.27 -1.23; O 3.57 3.88 -1.20; O 0.93 13.69 -1.19; Hf 5.16 4.70 -0.07; Zr 2.39 12.71 -0.01; Zr 2.54 2.54 0.03; Hf 5.14 14.96 0.15; O 3.36 0.78 0.67; O 0.83 1.46 0.85; O 1.44 3.92 1.23; O 4.01 13.53 1.23; O 4.10 3.41 1.25; O 1.40 13.98 1.30"}, "run_times": ["r²SCAN+rVV10 relaxation of the film's bulk crystal in VASP (12 atoms): 974 s on 32 vCPUs (AMD EPYC).", "r²SCAN+rVV10, PBEsol, LDA, RPBE, TASK band edges of the film's bulk crystal in VASP (12 atoms): 110 s on 32 vCPUs (AMD EPYC).", "HSE06 band edges of the film's bulk crystal in VASP (12 atoms): 2,856 s on 32 vCPUs (AMD EPYC).", "r²SCAN+rVV10 Berry phases and PBEsol optical permittivity of the film's bulk crystal in VASP (12 atoms): 1,084 s on 32 vCPUs (AMD EPYC).", "r²SCAN+rVV10 relaxation of an electrode's bulk crystal in VASP (2 atoms): 98 s on 16 vCPUs (AMD EPYC).", "r²SCAN+rVV10 relaxation and single points of a molecule in VASP (2 atoms): 313 s on 16 vCPUs (AMD EPYC).", "search for an interface's structure with the learned potential PET-MAD, 2 runs (132 atoms): 497 to 807 s each on 32 vCPUs (AMD EPYC, Intel Xeon).", "first relaxation of a capacitor with the learned potential PET-MAD, 8 runs (168 to 204 atoms): 19 to 25 s each on 8 vCPUs (AMD EPYC, Intel Xeon).", "r²SCAN+rVV10 relaxation of a capacitor in VASP, with steps from PET-MAD, 11 runs (168 to 204 atoms): 1,923 to 5,579 s each on 32 vCPUs (AMD EPYC, Intel Xeon).", "search for a defect's site with the learned potential PET-MAD, 2 runs (204 atoms): 96 to 131 s each on 32 vCPUs (AMD EPYC).", "r²SCAN+rVV10 single point of a capacitor in VASP, with Bader charges by critic2, 2 runs (203 to 204 atoms): 1,490 to 2,346 s each on 32 vCPUs (AMD EPYC, Intel Xeon).", "PBEsol, LDA, RPBE single points of a capacitor in VASP, 2 runs (203 to 204 atoms): 1,441 to 1,515 s each on 32 vCPUs (AMD EPYC).", "PBEsol single point of a capacitor in VASP, 2 runs (203 to 204 atoms): 1,380 to 1,392 s each on 32 vCPUs (AMD EPYC).", "r²SCAN+rVV10 single point of a capacitor with spin in VASP, 2 runs (203 to 204 atoms): 2,926 to 3,415 s each on 32 vCPUs (AMD EPYC).", "TASK single point of a capacitor in VASP (204 atoms): 2,395 s on 32 vCPUs (AMD EPYC).", "r²SCAN+rVV10 band edges and Berry phase of a crystal that repeats the film's middle in VASP (12 atoms): 101 s on 32 vCPUs (AMD EPYC)."]}